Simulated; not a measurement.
{"property": "nucleation of a metal on a surface: a small cluster, flat against heaped", "metal": "Mo", "atoms": 5, "substrate": "monolayer WSe₂", "series": ["Mo clusters on monolayer WSe₂, by the number of atoms", "Clusters of 5 atoms on monolayer WSe₂, by the metal", "Clusters of 5 Mo atoms, by the substrate"], "slab": "It's one free-standing layer. Its cell has 48 atoms.", "method": "Plane-wave PAW DFT, with a dipole correction, a 2×2 k-mesh and 0.03 eV of Gaussian smearing, from which the energies are extrapolated to none. r²SCAN+rVV10 (cutoff 450 eV) chose the structures. PBEsol (420 eV) and rev-vdW-DF2 (420 eV) relaxed those again wherever they give a value, with no wider search. Each of these has its own lattice constant. In the DFT code each final energy had a search for lower electronic states with collinear spins, which doesn't try every magnetic order. There is no spin–orbit, zero-point or thermal term, and no vibrations were calculated. The free atom is in each method's lowest state, which needn't be the real atom's.", "search": "The learned potentials PET-MAD-S v1.6.0 and PET-OMat-S v1.0.0 (with D3) and a third one relaxed 470 random, grown and altered starts, and any that split or came within 4.3 Å of its periodic image was dropped. r²SCAN+rVV10 at 450 eV on a 1×1 k-mesh shifted off Γ began to relax 19 of their low structures, and went on with 6, of which 2 had the full settings. A potential also chose some of the relaxations' steps, but every structure here ends on DFT's own forces (at most 0.06 eV/Å, or 0.08 in the other relaxed methods).", "definitions": "A cluster is heaped if an atom sits on top of others, or stands over 1.2 Å above one and clearly further from the slab, so an upright one counts. Any other is called flat, and can be tilted, puckered or even three-dimensional. Either may be a saddle. One under which a bond of the slab has parted counts apart, as reacted. Reactions, alloying and defects weren't searched for. But for their difference, the energies are of the lower of flat and heaped, and a positive binding is a gain.", "known_errors": "This method missed our own marks against measurements. In r²SCAN+rVV10, dimers' binding on metals had a median error of 47% (0.09 eV; always guessing the measured median gives 34%), too strong in 6 of 14, with the right sign in 10 of 11 changes over 0.1 eV. Lone atoms' binding, nearly all on metals, had a median error of 26% (0.53 eV; always guessing the measured median gives 15%), too strong in 21 of 26, with the right sign in 48 of 62 changes over 0.1 eV. Whether the flat cluster of six is the lower gave the observed wetting in 50 of 59 pairs, and wrongly said 'wets' in 9 and 'does not wet' in 0, while guessing that metals alone are wetted gets 50. No nitride, silica or passivated face was among these. A search of twice the effort from another seed, on 25 random pairs of this sort, ended over 0.1 eV lower for 8 of 129 structures and as much higher for 1 (by at most 1.2 eV, or 11% of that one's binding against free atoms). It found 6 forms that the first hadn't, and missed 3. With a denser mesh (and a metal one layer thicker) or a wider sheet, the binding per atom of 12 clusters of four against free atoms moved by at most 0.09 eV (2%). Heaped less flat moved by at most 0.11 eV (10% of its mean size), but for one case whose new search missed the lowest heap, by 2.0 eV.", "doubts": ["Some of these results are doubtful; see the notes after them."], "energies_eV": {"heaped less flat, for the whole cluster (positive if flat is lower)": {"r²SCAN+rVV10": -1.65, "PBEsol": -1.77, "rev-vdW-DF2": -1.49}, "binding per atom, against lone adatoms": {"r²SCAN+rVV10": 2.17}, "binding of the last atom, against a lone adatom": {"r²SCAN+rVV10": 3.45}, "energy per atom over the bulk metal": {"r²SCAN+rVV10": 3.09, "PBEsol": 3.02, "rev-vdW-DF2": 2.92}, "binding per atom, against free atoms": {"r²SCAN+rVV10": 2.9, "PBEsol": 4.1, "rev-vdW-DF2": 3.84}, "binding against two clusters, of 3 and 2 atoms": {"r²SCAN+rVV10": 4.26, "PBEsol": 4.75, "rev-vdW-DF2": 4.28}}, "agreement_on_the_sign": {"heaped less flat, for the whole cluster (positive if flat is lower)": "all 3 methods agree", "binding per atom, against lone adatoms": "all 3 methods agree"}, "structures_in_r²SCAN+rVV10": {"surface_cell_ang": [[13.2, 0.0], [6.6, 11.43]], "flat": {"shape": "planar", "raised_atoms": 0, "distances_between_neighbours_ang": [2.06, 2.06, 2.39, 2.39, 2.64, 2.64, 3.1], "each_atom's_nearest_in_the_slab_ang": ["Se 2.63", "Se 2.63", "Se 2.72", "Se 2.54", "Se 2.72"], "heights_over_the_clean_slab's_highest_atom_but_H_ang": [2.55, 2.55, 2.58, 2.5, 2.58], "largest_move_of_a_slab_atom_but_H_ang": 0.04, "bader_charge_e": 0.86, "atoms'_Hirshfeld_moments_muB": [-0.7, 0.7, 0.5, 0.0, -0.5], "moment_of_the_cell_muB": 0.0, "highest_filled_and_lowest_empty_level_on_the_mesh_from_the_vacuum_eV": [-4.19, -3.67], "binding_within_the_cluster_lifted_off_and_frozen_eV": 9.16, "binding_of_that_frozen_cluster_to_the_slab_eV": 3.67, "distance_to_its_periodic_image_ang": 7.9, "atoms_from_its_middle_ang": ["Mo -1.91 1.94 0.00", "Mo 0.72 -2.63 0.00", "Mo 0.14 1.88 0.03", "Mo -0.65 -0.38 -0.05", "Mo 1.70 -0.81 0.03"], "nearest_slab_atoms_ang": ["Se -0.78 -0.45 -2.59", "Se 0.88 -3.30 -2.54", "Se -2.42 2.41 -2.54", "Se 0.86 2.43 -2.54", "Se 2.53 -0.47 -2.54"]}, "heaped": {"shape": "three-dimensional", "raised_atoms": 1, "distances_between_neighbours_ang": [2.28, 2.28, 2.34, 2.34, 2.38, 2.59, 2.59, 2.81, 2.88], "each_atom's_nearest_in_the_slab_ang": ["Se 2.66", "Se 4.28", "Se 2.50, Se 2.50, Se 2.56", "Se 2.80", "Se 2.80"], "heights_over_the_clean_slab's_highest_atom_but_H_ang": [2.47, 3.93, 1.57, 2.83, 2.84], "largest_move_of_a_slab_atom_but_H_ang": 0.16, "bader_charge_e": 1.01, "atoms'_Hirshfeld_moments_muB": [-0.3, -0.2, 0.4, 0.9, 0.9], "moment_of_the_cell_muB": 2.0, "highest_filled_and_lowest_empty_level_on_the_mesh_from_the_vacuum_eV": [-3.78, -3.36], "binding_within_the_cluster_lifted_off_and_frozen_eV": 10.65, "binding_of_that_frozen_cluster_to_the_slab_eV": 3.83, "distance_to_its_periodic_image_ang": 9.6, "atoms_from_its_middle_ang": ["Mo 1.36 -0.79 -0.26", "Mo -0.72 0.42 1.20", "Mo -1.01 0.59 -1.16", "Mo 1.08 1.44 0.10", "Mo -0.72 -1.65 0.11"], "nearest_slab_atoms_ang": ["Se -1.09 -1.42 -2.65", "Se 0.69 1.66 -2.65", "Se -2.76 1.60 -2.72", "Se 2.20 -1.26 -2.73", "W -1.05 0.61 -4.39"]}}, "lone_adatom": {"binding_against_the_free_atom_eV": {"r²SCAN+rVV10": 0.72}, "in_r²SCAN+rVV10": {"each_atom's_nearest_in_the_slab_ang": ["Se 2.84, Se 2.85, Se 2.85"], "heights_over_the_clean_slab's_highest_atom_but_H_ang": [2.11], "largest_move_of_a_slab_atom_but_H_ang": 0.03, "bader_charge_e": 0.34, "atoms'_Hirshfeld_moments_muB": [5.0], "moment_of_the_cell_muB": 6.0, "highest_filled_and_lowest_empty_level_on_the_mesh_from_the_vacuum_eV": [-4.3, -3.48]}}, "free_atom's_unpaired_electrons": {"r²SCAN+rVV10": 6.0, "PBEsol": 6.0, "rev-vdW-DF2": 6.0, "HSE06+D3(BJ)": 6.0}, "bulk_metal_cohesive_energy_eV": {"r²SCAN+rVV10": 5.99, "PBEsol": 7.12, "rev-vdW-DF2": 6.76}, "clean_slab_in_r²SCAN+rVV10": {"band_edges_from_the_vacuum_on_a_3x3_mesh_through_Gamma_eV": [-5.35, -3.64]}, "other_runs": "Those of the lone adatom, the clean slab and the other references are in this pair's record of two atoms, and each smaller cluster's in its own.", "notes_on_the_results": {"doubts": ["With 2 and 4 Mo a reacted structure lies lower in r²SCAN+rVV10, so the intact ones that the energies use are only metastable.", "The program questioned the state or energy of the heaped cluster of 4 in HSE06+D3(BJ) (dispersion_reference_change)."]}, "run_times": ["relaxations with a learned potential, and not DFT, 5 runs (53 atoms): 1 to 12 s each on one shared H100.", "search for a cluster's structures on the learned potential PET-MAD-S v1.6.0 (53 atoms): 346 s on 8 vCPUs (AMD EPYC).", "search for a cluster's structures on the learned potential PET-OMat-S v1.0.0 (53 atoms): 401 s on 8 vCPUs (AMD EPYC).", "r²SCAN+rVV10 points of a first look at a cluster, in the DFT code, 12 runs (53 atoms): 283 to 865 s each on 8 vCPUs (AMD EPYC).", "r²SCAN+rVV10 points of a first look at a cluster (first steps chosen on PET-MAD-S v1.6.0, corrected to them), in the DFT code, 4 runs (53 atoms): 349 to 870 s each on 8 vCPUs (AMD EPYC).", "r²SCAN+rVV10 points of a first look at a cluster (first steps chosen on PET-OMat-S v1.0.0, corrected to them), in the DFT code, 3 runs (53 atoms): 357 to 464 s each on 8 vCPUs (AMD EPYC).", "r²SCAN+rVV10 points that relax a cluster (first steps chosen on PET-MAD-S v1.6.0, corrected to them), in the DFT code, 3 runs (53 atoms): 253 to 327 s each on 8 vCPUs (AMD EPYC).", "r²SCAN+rVV10 points that relax a cluster (first steps chosen on PET-OMat-S v1.0.0, corrected to them), in the DFT code, 2 runs (53 atoms): 152 to 658 s each on 8 vCPUs (AMD EPYC).", "r²SCAN+rVV10 points that relax a cluster, in the DFT code (53 atoms): 522 s on 8 vCPUs (AMD EPYC).", "r²SCAN+rVV10 points that relax a cluster, with the search for lower states (first steps chosen on PET-OMat-S v1.0.0, corrected to them), in the DFT code, 2 runs (53 atoms): 1,052 to 1,152 s each on 16 vCPUs (AMD EPYC).", "PBEsol points that relax a cluster, with the search for lower states (first steps chosen on PET-OMat-S v1.0.0, corrected to them), in the DFT code, 2 runs (53 atoms): 197 to 444 s each on 16 vCPUs (AMD EPYC).", "rev-vdW-DF2 points that relax a cluster, with the search for lower states (first steps chosen on PET-OMat-S v1.0.0, corrected to them), in the DFT code, 2 runs (53 atoms): 247 to 625 s each on 16 vCPUs (AMD EPYC).", "r²SCAN+rVV10 single points of a cluster lifted off its slab, with the search for lower states, in the DFT code, 2 runs (5 atoms): 174 to 248 s each on 8 vCPUs (AMD EPYC)."]}